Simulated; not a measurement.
{"material": "amorphous Si₅₂Al₄₀Y₈ oxynitride with 7% N", "family": "silicate, aluminate and oxynitride glasses", "design": {"Al": 40, "Mg": 0, "Sr": 0, "La": 0, "Y": 8, "Sc": 0, "Ta": 0, "Ti": 0, "nitrogen": 7}, "nominal_atomic_percent": {"Si": 19.26, "Al": 14.81, "Y": 2.96, "O": 58.56, "N": 4.41}, "method": "One small cell of this glass, which a learned potential quenched from the melt. r²SCAN in the DFT code relaxed the atoms without spin, in a cell whose volume the potential had set, and HSE06 was run on the result. A gap lies between a cell's highest filled and lowest empty levels at Γ, so tail and defect states count. The formation energy is from the elements' crystals and O₂ and N₂ molecules, with no correction. The quench is many orders of magnitude faster than any real melt's, and the glass has no hydrogen or pores, so a deposited film may be denser or lighter. This composition may crystallise, unmix or lose nitrogen when it is really melted.", "check_against_measurements": "None of these values has been checked against measurements.", "atoms_in_the_cell": {"Al": 12, "N": 3, "O": 48, "Si": 15, "Y": 3}, "shows_crystalline_order": false, "formation_energy_ev_per_atom": -2.941, "r2scan_gap_ev": 3.549, "hse06_gap_ev": 4.497, "relaxation": {"converged": true, "steps": 6, "energy_change_ev": -0.093, "largest_force_left_ev_per_angstrom": 0.052}, "structure_from_the_learned_potential": {"cubic_cell_side_angstrom": 10.237, "positions_angstrom": {"Al": [[8.478, 1.547, 0.265], [4.477, 9.153, 1.454], [2.117, 9.172, 3.875], [1.872, 3.706, 9.363], [5.837, 6.146, 1.782], [2.827, 0.651, 8.891], [0.171, 3.009, 4.662], [0.437, 3.403, 1.461], [9.148, 8.178, 3.601], [8.654, 6.686, 5.77], [6.227, 2.855, 8.738], [7.359, 9.781, 5.588]], "N": [[9.591, 3.712, 7.187], [0.354, 9.66, 7.505], [3.64, 2.771, 2.049]], "O": [[8.96, 0.108, 9.571], [2.029, 4.337, 0.772], [8.406, 9.144, 2.325], [4.4, 5.775, 6.302], [7.158, 6.028, 6.349], [5.663, 1.544, 7.737], [2.283, 0.473, 2.914], [8.419, 8.398, 5.21], [7.559, 7.323, 10.154], [7.373, 0.478, 4.158], [2.964, 2.299, 9.655], [0.34, 1.411, 5.394], [5.573, 6.951, 8.269], [4.025, 0.372, 0.514], [2.21, 7.642, 8.069], [8.931, 5.501, 9.117], [2.888, 5.49, 2.921], [5.228, 7.736, 0.593], [2.128, 1.474, 7.425], [1.916, 4.584, 7.854], [2.195, 9.741, 5.573], [8.0, 0.271, 7.038], [0.184, 3.451, 9.743], [5.712, 9.635, 2.514], [4.648, 5.117, 1.02], [7.358, 1.156, 1.498], [2.902, 7.615, 4.56], [1.726, 9.759, 9.744], [6.273, 9.395, 8.988], [1.33, 4.165, 5.457], [10.201, 6.266, 6.496], [5.75, 9.388, 6.319], [3.954, 9.834, 8.036], [8.947, 3.803, 4.089], [9.988, 1.724, 1.213], [5.477, 2.628, 0.016], [0.535, 8.694, 3.243], [9.717, 4.779, 1.838], [8.971, 6.416, 3.918], [8.566, 8.084, 7.987], [7.229, 5.305, 2.344], [7.967, 2.891, 9.324], [5.124, 6.834, 3.21], [0.069, 7.825, 9.761], [1.194, 2.872, 3.101], [5.747, 4.245, 7.819], [3.125, 8.28, 2.257], [3.308, 2.34, 4.686]], "Si": [[8.971, 9.741, 8.033], [2.65, 2.037, 3.261], [3.536, 6.965, 3.226], [9.184, 3.914, 8.745], [0.551, 4.777, 6.779], [4.172, 1.999, 0.626], [6.161, 7.861, 9.501], [8.664, 5.009, 3.026], [5.808, 5.719, 7.144], [1.136, 8.617, 8.673], [8.904, 7.094, 9.257], [5.53, 10.189, 7.745], [7.174, 0.029, 2.627], [3.374, 4.47, 1.727], [1.212, 0.521, 6.419]], "Y": [[3.666, 8.006, 6.585], [3.381, 3.686, 6.299], [0.322, 9.856, 1.31]]}}, "structure_relaxed_by_dft": {"cubic_cell_side_angstrom": 10.237, "positions_angstrom": {"Al": [[8.483, 1.545, 0.256], [4.488, 9.151, 1.452], [2.11, 9.165, 3.879], [1.863, 3.727, 9.362], [5.836, 6.135, 1.8], [2.841, 0.658, 8.884], [0.117, 2.996, 4.7], [0.418, 3.416, 1.469], [9.143, 8.186, 3.602], [8.65, 6.695, 5.778], [6.235, 2.856, 8.755], [7.373, 9.814, 5.586]], "N": [[9.588, 3.672, 7.159], [0.359, 9.64, 7.497], [3.609, 2.765, 2.048]], "O": [[8.96, 0.103, 9.563], [2.018, 4.361, 0.775], [8.405, 9.15, 2.316], [4.429, 5.782, 6.307], [7.172, 6.016, 6.359], [5.68, 1.532, 7.773], [2.247, 0.473, 2.909], [8.416, 8.408, 5.209], [7.597, 7.32, 10.172], [7.397, 0.505, 4.146], [2.98, 2.318, 9.631], [0.341, 1.386, 5.386], [5.618, 6.944, 8.287], [4.031, 0.38, 0.502], [2.238, 7.647, 8.062], [8.929, 5.492, 9.075], [2.891, 5.483, 2.943], [5.273, 7.732, 0.608], [2.132, 1.458, 7.413], [1.908, 4.592, 7.847], [2.217, 9.74, 5.576], [8.024, 0.296, 7.037], [0.177, 3.449, 9.748], [5.703, 9.654, 2.529], [4.628, 5.129, 1.029], [7.355, 1.165, 1.479], [2.881, 7.607, 4.554], [1.731, 9.752, 9.738], [6.28, 9.399, 9.009], [1.314, 4.158, 5.462], [10.196, 6.26, 6.503], [5.77, 9.392, 6.33], [3.962, 9.826, 8.033], [8.919, 3.811, 4.103], [9.99, 1.72, 1.218], [5.482, 2.636, 0.04], [0.53, 8.704, 3.243], [9.704, 4.797, 1.834], [8.973, 6.42, 3.916], [8.527, 8.09, 7.978], [7.224, 5.294, 2.349], [7.973, 2.888, 9.329], [5.121, 6.844, 3.213], [0.082, 7.805, 9.708], [1.153, 2.876, 3.113], [5.755, 4.246, 7.843], [3.128, 8.285, 2.254], [3.275, 2.331, 4.677]], "Si": [[8.977, 9.739, 8.024], [2.598, 2.038, 3.258], [3.537, 6.965, 3.226], [9.192, 3.893, 8.717], [0.534, 4.77, 6.78], [4.167, 2.007, 0.63], [6.199, 7.863, 9.509], [8.659, 5.007, 3.036], [5.825, 5.71, 7.156], [1.153, 8.615, 8.66], [8.905, 7.083, 9.22], [5.537, 10.178, 7.755], [7.174, 0.05, 2.617], [3.36, 4.474, 1.738], [1.215, 0.508, 6.413]], "Y": [[3.682, 8.008, 6.575], [3.352, 3.657, 6.276], [0.321, 9.859, 1.324]]}}, "run_times": ["a learned potential's quench at 7 K/ps in LAMMPS, 4 melts to a run, 4 runs (400 to 402 atoms): 3,884 to 4,597 s each on 4 vCPUs (AMD EPYC).", "a learned potential's quench of 6 small cells in LAMMPS (81 atoms): 253 s on 4 vCPUs (AMD EPYC).", "r²SCAN relaxation, 6 runs (81 atoms): 35 to 66 s each on 16 vCPUs (AMD EPYC).", "r²SCAN single point, 6 runs (81 atoms): 6 to 10 s each on 16 vCPUs (AMD EPYC).", "HSE06 single point, 6 runs (81 atoms): 12 to 23 s each on 16 vCPUs (AMD EPYC)."]}